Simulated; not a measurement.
{"property": "local vibrational modes of a defect", "host": "α-Al₂O₃", "formula": "Al2O3", "defect": "N on a site of O paired with an interstitial Cu", "symbol": "N_O–Cu_i", "charge": "+1", "space_group_of_the_host": "R-3c", "series": ["Local modes of N on a site of O paired with another defect, in α-Al₂O₃", "Local modes of N_O–Cu_i in α-Al₂O₃, by charge", "Local modes of N_O–Cu_i(+1) across hosts"], "method": "Every value is calculated by DFT, and not measured, in the plane-wave PAW program VASP 6.6.1, and is in the meta-GGA r²SCAN unless it's under another method's name. The cell has 190 sites, on the lattice of r²SCAN in our DFT code, with one mean-value k-point, a cutoff of 500 eV and the PAW files Al, Cu_GW, N_GW_new and O_GW_new. Its charge has a uniform background, and its forces no correction for that. Each run began with a rough one in PBEsol, from neutral atoms, whose mismatch in charge can set off a BRMIX warning there. The form and spin that it starts from were the lowest at this charge in HSE06, in a search of many sites, shapes and spins in our DFT code, on an earlier build, in which this charge is stable for some Fermi levels. That leaves out states whose carrier spreads into the host's bands. Such a search misses a lower form in about 4% of cases. r²SCAN relaxed that start, and moved the light atom (N#1) by ±0.02 Å along three axes. The other force constants began as the perfect supercell's in r²SCAN, with guessed springs for new bonds. Those that a local mode needs were then calculated, by further moves along it, until at least 95% of it lay along calculated moves. That analysis is by our own code. To compare methods, r²SCAN, the screened hybrid HSE06 and the GGAs PBEsol and RPBE were each set to relax the defect in a cell of 80 sites with one k-point, and to move one light atom there along its stiffest axis. All keep that one lattice. Each method's own would change its values. There is no dispersion term, spin–orbit coupling, temperature or zero-point expansion of the lattice.", "lab_check": "For modes of heavier atoms, r²SCAN passed a check against 45 measured lines in semiconductors, with none in an oxide. It found no mode for one. Its harmonic values of the rest were 2.0% off on average and 9% at worst, and its changes between defects in one host were 8% off, with the right sign in 269 of the 270 that were over 3%. HSE06 was about 2% off, and PBEsol and RPBE 3 to 4% too low. Over both H and heavier atoms, 45 isotope shifts were 4.6% off. Most of the measured lines were read in abstracts, reviews and tables, and no mode in a gap of the host's bands was among them.", "known_error": "Most defects' modes in such crystals differ by under 3% between this cell and a smaller one. But among those for which the smaller was given up, as here, they differed by up to 15%, and no cell larger than this one was tried. Harder PAW files at 950 eV changed 115 defects' modes by 0.5% on average and 7% at most. Moving every atom changed three defects' by at most 0.2%. A mode near a band's edge can count as local in one cell and not in another, and one can be missed if it's weakly localised, above all in a gap, or if it lies mostly on a displaced neighbour. Under 1,000 cm⁻¹ HSE06's values, which come from its forces, are now and then rough. ", "definitions": "A local mode here lies outside the perfect crystal's phonon bands (over 1% above their top, or in a gap and 2.5% clear of them), and has at least 30% of its kinetic energy on the light atoms and their neighbours. The defect's other atoms may have modes of their own, which are given apart, and only where they were calculated and lie over 2% above the bands. The point group is that of the atoms within about 3 Å of the defect, to 0.05 Å. Modes that it makes degenerate are given as one, at their mean, since the cell's shape and its k-points can split them, and can lower the point group too. Wavenumbers are harmonic unless they're called anharmonic, and are for each element's commonest isotope. Whether a mode shows in infrared absorption or Raman scattering isn't calculated. A light atom's force constants and own wavenumbers are with every other atom held, along its three principal axes, and aren't lines of a spectrum. Its quartiles are those of the wavenumbers among which its kinetic energy along that axis is shared once all atoms move. Inside the host's bands these are rough, since they rest mostly on the perfect crystal's force constants, and are no sharp lines. A small v is a vacancy.", "notes": ["A smaller cell, of 80 sites, was tried first and given up. A light atom's bond came out 1.0% off the search's."], "structure_in_r²SCAN": {"shape": "One Cu lies between the sites, with 1 N at 1.90 Å, 5 O at 1.97 to 2.06 Å and 2 Al at 2.21 to 2.24 Å. One N lies on a 4-fold site of O, with 4 Al at 1.88 to 2.00 Å and 1 Cu at 1.90 Å. Those two atoms are 1.90 Å apart.", "point_group": "C1", "atoms_Å": {"N#1": "0.000 0.000 0.000", "Al#2": "-1.700 -0.035 0.810", "Cu#3": "0.725 -1.399 1.060", "Al#4": "0.692 -1.393 -1.149", "Al#5": "0.735 1.306 -1.312", "Al#6": "0.689 1.348 1.307"}, "largest_force_left_eV/Å": 0.007}, "electrons_in_r²SCAN": {"net_spin_μB": 1, "moments_in_the_atoms'_spheres_μB": {"N#1": 0.16, "Cu#3": 0.53}, "least_gap_within_one_spin_at_the_k_point_eV": 1.29, "energies_of_other_net_spins_above_it_unrelaxed_with_80_sites_and_one_k_point_eV": {"3 μB": 6.5}}, "top_of_the_host's_phonon_bands_in_r²SCAN": "877 cm⁻¹, from the force constants of a perfect cell of 190 sites. Those lack the long-range field of the longest longitudinal optical waves, which may lie higher, or in a gap. Without that field a gap among the optical bands can also close, and a mode in it then isn't listed.", "local_modes": "In r²SCAN none was found about N#1, whose motion is shared among the host's own modes, or only weakly localised.", "light_atoms_in_r²SCAN": [{"atom": "N#1", "neighbours_Å": {"Al#2": 1.883, "Cu#3": 1.899, "Al#4": 1.934, "Al#5": 1.992, "Al#6": 2.0}, "principal_axes": [{"axis": "0.78 0.00 -0.63", "force_constant_eV/Å²": 28.3, "own_wavenumber_cm⁻¹": 741, "quartiles_cm⁻¹": [650, 780, 830]}, {"axis": "0.21 -0.94 0.27", "force_constant_eV/Å²": 25.3, "own_wavenumber_cm⁻¹": 700, "quartiles_cm⁻¹": [620, 720, 780]}, {"axis": "0.59 0.34 0.73", "force_constant_eV/Å²": 18.1, "own_wavenumber_cm⁻¹": 593, "quartiles_cm⁻¹": [520, 570, 670]}]}], "own_wavenumber_of_N#1_along_its_stiffest_axis": {"by_method_with_80_sites_and_one_k_point_cm⁻¹": {"r²SCAN": 753, "HSE06": 756, "PBEsol": 736, "RPBE": 746}, "methods'_range_as_%_of_their_mean": 2.7}, "bonds_by_method_with_80_sites_and_one_k_point_Å": {"mean from N#1 to Al#2 and Al#4": {"r²SCAN": 1.903, "HSE06": 1.9, "PBEsol": 1.905, "RPBE": 1.903}}, "host_crystal": {"primitive_cell_Å": ["-4.7596 0.0000 0.0000", "2.3798 -4.1219 0.0000", "-2.3798 1.3740 4.3321"], "supercell_matrices": {"190 sites": [[-2, -3, -1], [0, 2, -1], [3, 0, -1]], "80 sites": [[-2, -2, 0], [-2, 0, 0], [0, 0, -2]]}}, "run_times": ["r²SCAN relaxation, force constants and local modes, in VASP, in the small cell (81 atoms): 1,651 s on 16 vCPUs (Intel Xeon).", "r²SCAN relaxation, force constants and local modes, in VASP, in the main cell (191 atoms): 2,787 s on 32 vCPUs (AMD EPYC).", "r²SCAN relaxation and displacements, in VASP, in the small cell (81 atoms): 746 s on 16 vCPUs (AMD EPYC).", "HSE06 relaxation and displacements, in VASP, in the small cell (81 atoms): 2,687 s on 32 vCPUs (Intel Xeon).", "PBEsol relaxation and displacements, in VASP, in the small cell (81 atoms): 382 s on 16 vCPUs (AMD EPYC).", "RPBE relaxation and displacements, in VASP, in the small cell (81 atoms): 694 s on 16 vCPUs (AMD EPYC).", "r²SCAN single point at another spin, in VASP, in the small cell (81 atoms): 122 s on 16 vCPUs (Intel Xeon)."]}